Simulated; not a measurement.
{"material": "I4/mmm Sr₄As₂O(101) on R-3 ZnSnF₆(01-12)", "family": "junctions of semiconductors and insulators", "design": {"substrate": "ZnSnF6", "film": "Sr4As2O", "fit": 1}, "method": "One abrupt interface between two stoichiometric slabs in vacuum, at 0 K, with the film strained to the substrate. Indices are on the axes of each space group's standard setting. Each crystal was relaxed beforehand in r²SCAN+rVV10 in VASP. The learned potential PET-MAD ranked its faces and endings, and with D3 chose the arrangement, and but for magnetic metals and some other magnets set the film's thinning and inner displacements and each slab's far face, which DFT holds as they are. r²SCAN+rVV10 in our DFT code (PAW, 480 eV, dipole correction) relaxed up to 6 Å on each side of the interface, and the same atoms of each slab alone, for up to three pairs of endings. The values are those of the pair with the highest work of separation less the cost of its two cuts, which is the potential's less what the bare slabs gain in DFT. Band edges are those of the unstrained bulk crystals in HSE06, plus any spin–orbit shift from r²SCAN in VASP, lined up by the atoms' potentials in each slab's middle, and followed to the interface along any field there.", "check_against_measurements": {"summary": "The valence offsets were compared with published measurements on 103 pairs, whatever face was measured, and the conduction offsets on 40, many of them derived from measured gaps. They were 0.91 and 0.93 eV off (root mean square). Half of the valence offsets were within 0.38 eV, but 19 missed by over 1 eV, and the worst by 3.9 eV. Sorted afterwards, those with a face that is said to be made neutral by a partly filled plane, or with a warning of a field, did no better than predicting no change, and those with a gap of over 6 eV were about 1.2 eV off. The work and the dipole are unchecked. About a fifth of the library was added after this comparison: most of its magnets, ordered alloys and semimetals, every crystal of over 24 atoms, and those with Pr, Nd or a noble gas.", "properties": {"valence offset": {"bar": "missed, with a mean error in a change of 0.92 eV, against a bar of 0.35 and 1.76 for predicting no change", "least_change_taken_as_resolved": "0.95 eV"}, "conduction offset": {"bar": "missed, with a mean error in a change of 0.70 eV, against a bar of 0.35 and 1.42 for predicting no change", "least_change_taken_as_resolved": "0.95 eV"}}}, "known_limit": "Our DFT code often warns that a k-mesh, which is shifted off Γ, lacks the crystal's symmetry. For 107 bulk crystals with that warning, the HSE06 gaps were within 0.1 eV of VASP's. Its effect on the slabs is untested.", "warnings": ["Nothing tests how far the two crystals would react in time, or whether this interface could be grown. Other faces, endings or oxygen contents can give very different values."], "caution": "Some of these results are doubtful; see the notes after them.", "substrate": {"formula": "ZnSnF6", "space_group": "R-3", "lattice_lengths_A": [5.0, 5.0, 13.991], "face": "(01-12)", "cells_in_the_ending": 1, "outer_planes_before_relaxing": "F, F₂ at 1.3 Å, ZnSn at 1.8 Å, F₂ at 2.4 Å (the cut goes through a plane of F₂, and leaves it partly filled, with F)", "on_the_relaxed_bare_face": "each element's outermost atom lies at a depth of 0.0 Å for F, 1.7 Å for Sn and 2.0 Å for Zn", "hse06_gap_eV": 6.33, "r2scan_rvv10_gap_without_spin_orbit_coupling_eV": 4.55, "spin_orbit_coupling_included": true, "bare_ionisation_energy_eV": 11.96, "bare_electron_affinity_eV": 5.64}, "film": {"formula": "Sr4As2O", "space_group": "I4/mmm", "lattice_lengths_A": [4.839, 4.839, 16.302], "face": "(101)", "cells_in_the_ending": 1, "outer_planes_before_relaxing": "Sr, As at 0.9 Å, Sr at 1.5 Å, As at 2.1 Å", "on_the_relaxed_bare_face": "each element's outermost atom lies at a depth of 0.0 Å for Sr, 0.7 Å for As and 3.2 Å for O", "note": "The lattice lengths are the unstrained crystal's, and the bare levels the strained film's.", "hse06_gap_eV": 1.75, "r2scan_rvv10_gap_without_spin_orbit_coupling_eV": 1.52, "spin_orbit_coupling_included": true, "bare_ionisation_energy_eV": 3.08, "bare_electron_affinity_eV": 1.33}, "fit": "2 cells of Sr₄As₂O(101) on 3 of ZnSnF₆(01-12), with [010] along [2-1-10], in 82.3 Å² and 190 atoms; the film is strained by +3.3% and −3.2% in the plane and +0.5% along its normal", "values": {"valence_offset_eV": 5.82, "conduction_offset_eV": 1.24, "work_of_separation_J_per_m2": 1.54, "shortest_distance_across_A": 2.37, "interface_dipole_eV": -3.06, "alignment": "staggered (type II), with the lower conduction edge in ZnSnF₆ and the higher valence edge in Sr₄As₂O"}, "standard_errors": {"valence_offset_eV": 0.2, "conduction_offset_eV": 0.2, "interface_dipole_eV": 0.2}, "definitions": {"valence_offset_eV": "The film's valence edge less the substrate's.", "conduction_offset_eV": "The film's conduction edge less the substrate's.", "work_of_separation_J_per_m2": "The energy to part the interface into two relaxed slabs, with the film still strained.", "shortest_distance_across_A": "The shortest distance between an atom of the substrate and one of the film.", "interface_dipole_eV": "How far joining raises the film's levels against the substrate's, from where a common vacuum level puts them.", "standard_errors": "Rough allowances for tied endings, a field in a slab, charge in r²SCAN's bands or a semimetal's gap on the k-mesh. They aren't statistical, and leave out the method's own error."}, "search": ["the learned potential PET-MAD, with D3's dispersion, relaxed 32 placings of 2 pairs of endings, and has a work of separation of 1.79 J/m² for this one", "ZnSnF₆ ends, before relaxing and in one cell of its face, in F, F₂ at 1.3 Å, ZnSn at 1.8 Å, F₂ at 2.4 Å (the cut goes through a plane of F₂, and leaves it partly filled, with F)", "Sr₄As₂O ends, before relaxing and in one cell of its face, in Sr, As at 0.9 Å, Sr at 1.5 Å, As at 2.1 Å"], "other_endings": ["in the same DFT with Sr₄As₂O ending in SrO, Sr at 0.8 Å, As at 1.7 Å, Sr at 2.3 Å, which ranks 0.16 J/m² behind: valence offset +6.06 eV, conduction offset +1.48 eV, dipole −3.22 eV and work of separation 1.38 J/m², with a bare ionisation energy of 2.69 eV for Sr₄As₂O and O–Zn nearest across (its joined cell's furthest atom, of F, moved 2.82 Å; less sure, for a field in a slab, charge in r²SCAN's own bands, a rearranged joined cell and the start of a reaction or of mixing)"], "bonding": "shortest distance across 2.37 Å (As–Zn, the film's atom first); contacts within 1.17 times their covalent radii and 0.7 Å of both atoms' shortest: As–Zn 1.2 per nm² at 2.37 Å, Sr–F 15.8 per nm² at 2.39–2.84 Å, As–Sn 1.2 per nm² at 2.54 Å", "structure": {"cell_A": [[5.0, 0.0, 0.0], [0.0, 16.454, 0.0], [0.0, 0.0, 56.0]], "symbols": "F F F Zn Sn F F F F F F Zn Sn F F F F F F Zn Sn F F F F F F Zn Sn F F F F F F Zn Sn F F F F F F Zn Sn F F F F F F Zn Sn F F F F F F Zn Sn F F F F F F Zn Sn F F F F F F Zn Sn F F F F F F Zn Sn F F F F F F Zn Sn F F F F F F Zn Sn F F F F F F Zn Sn F F F F F F Zn Sn F F F Sr O Sr As Sr As Sr Sr O Sr As Sr As Sr Sr O Sr As Sr As Sr Sr O Sr As Sr As Sr Sr O Sr As Sr As Sr Sr O Sr As Sr As Sr Sr O Sr As Sr As Sr Sr O Sr As Sr As Sr Sr O Sr As Sr As Sr Sr O Sr As Sr As Sr", "substrate_atoms": 120, "positions_from_the_learned_potential_A": [[3.21, 4.76, 7.37], [1.49, 2.9, 8.62], [0.85, 0.16, 8.67], [0.01, 1.8, 9.31], [2.48, 4.57, 9.11], [4.04, 3.46, 9.69], [3.37, 0.79, 9.7], [1.83, 4.37, 10.98], [0.79, 1.62, 11.12], [4.13, 5.19, 12.36], [3.41, 2.42, 12.36], [2.5, 4.13, 12.91], [5.0, 1.39, 12.91], [1.61, 0.37, 13.46], [0.87, 3.08, 13.46], [4.26, 1.16, 14.74], [3.24, 3.89, 14.77], [1.63, 1.98, 16.05], [0.89, 4.69, 16.05], [5.0, 0.93, 16.6], [2.5, 3.67, 16.6], [4.11, 2.65, 17.14], [3.37, 5.36, 17.14], [1.76, 3.44, 18.42], [0.74, 0.69, 18.46], [4.13, 4.26, 19.73], [3.39, 1.48, 19.74], [2.49, 3.21, 20.18], [0.02, 0.44, 20.26], [1.53, 4.83, 20.92], [0.95, 2.13, 20.85], [4.43, 0.32, 22.18], [3.78, 3.24, 23.29], [1.79, 1.38, 23.82], [1.6, 4.28, 24.45], [0.34, 16.36, 23.88], [2.84, 2.66, 24.97], [4.37, 1.31, 25.08], [4.2, 4.43, 25.45], [0.92, 15.87, 25.71], [3.21, 10.24, 7.37], [1.49, 8.38, 8.62], [0.85, 5.64, 8.67], [0.01, 7.29, 9.31], [2.48, 10.06, 9.11], [4.04, 8.94, 9.69], [3.37, 6.27, 9.7], [1.83, 9.86, 10.98], [0.79, 7.1, 11.12], [4.13, 10.68, 12.36], [3.41, 7.91, 12.36], [2.5, 9.62, 12.91], [5.0, 6.87, 12.91], [1.61, 5.86, 13.46], [0.87, 8.57, 13.46], [4.26, 6.65, 14.74], [3.24, 9.38, 14.77], [1.63, 7.46, 16.05], [0.89, 10.17, 16.05], [5.0, 6.41, 16.6], [2.5, 9.15, 16.6], [4.11, 8.14, 17.14], [3.37, 10.85, 17.14], [1.76, 8.93, 18.42], [0.74, 6.17, 18.46], [4.13, 9.74, 19.73], [3.39, 6.97, 19.74], [2.51, 8.74, 20.21], [0.01, 5.96, 20.24], [1.58, 10.35, 20.87], [0.91, 7.59, 20.88], [4.12, 5.64, 22.02], [3.21, 8.41, 22.15], [1.19, 6.57, 23.35], [0.75, 9.34, 23.68], [4.86, 5.03, 23.69], [2.3, 8.12, 23.83], [3.64, 6.77, 24.49], [3.27, 9.52, 24.87], [1.56, 7.77, 25.7], [3.21, 15.73, 7.37], [1.49, 13.87, 8.62], [0.85, 11.13, 8.67], [0.01, 12.77, 9.31], [2.48, 15.54, 9.11], [4.04, 14.43, 9.69], [3.37, 11.76, 9.7], [1.83, 15.34, 10.98], [0.79, 12.59, 11.12], [4.13, 16.16, 12.36], [3.41, 13.39, 12.36], [2.5, 15.1, 12.91], [5.0, 12.36, 12.91], [1.61, 11.34, 13.46], [0.87, 14.05, 13.46], [4.26, 12.13, 14.74], [3.24, 14.86, 14.77], [1.63, 12.95, 16.05], [0.89, 15.66, 16.05], [5.0, 11.9, 16.6], [2.5, 14.64, 16.6], [4.11, 13.62, 17.14], [3.37, 16.33, 17.14], [1.76, 14.41, 18.42], [0.74, 11.66, 18.46], [4.13, 15.23, 19.73], [3.39, 12.45, 19.74], [2.49, 14.14, 20.19], [5.0, 11.43, 20.3], [1.62, 15.88, 20.85], [0.95, 13.09, 20.9], [4.23, 11.25, 22.07], [3.44, 13.92, 21.99], [1.75, 11.74, 23.6], [1.14, 14.58, 23.35], [0.41, 10.8, 25.0], [2.71, 13.44, 23.72], [4.37, 12.52, 24.39], [3.71, 15.07, 24.42], [2.22, 13.33, 25.65], [2.61, 6.36, 48.63], [0.11, 6.9, 48.49], [2.62, 0.79, 47.4], [2.61, 3.78, 46.76], [0.11, 5.62, 46.44], [2.61, 7.92, 45.74], [0.12, 2.6, 44.7], [2.62, 5.25, 43.99], [0.12, 5.25, 43.99], [0.12, 7.81, 43.22], [2.61, 2.47, 42.28], [0.11, 4.53, 41.68], [2.62, 6.59, 41.08], [0.11, 1.25, 40.14], [2.61, 3.86, 39.35], [0.11, 3.86, 39.35], [0.12, 6.47, 38.55], [2.61, 1.13, 37.62], [0.11, 3.2, 37.02], [2.62, 5.26, 36.42], [0.11, 16.37, 35.48], [2.61, 2.53, 34.69], [0.11, 2.53, 34.68], [0.12, 5.14, 33.89], [0.11, 8.03, 32.95], [0.11, 1.86, 32.35], [2.59, 3.95, 31.81], [2.58, 6.87, 30.7], [2.59, 1.16, 30.1], [0.09, 1.31, 29.99], [5.0, 3.85, 29.43], [4.93, 6.71, 28.53], [0.03, 0.69, 27.5], [2.41, 2.75, 27.47], [2.41, 5.68, 26.57], [0.11, 14.59, 48.63], [2.61, 15.13, 48.49], [0.12, 9.01, 47.4], [0.11, 12.0, 46.76], [2.61, 13.85, 46.44], [0.11, 16.14, 45.74], [2.62, 10.83, 44.7], [0.11, 13.47, 43.99], [2.62, 13.47, 43.99], [2.62, 16.03, 43.22], [0.11, 10.69, 42.28], [2.61, 12.76, 41.68], [0.12, 14.82, 41.08], [2.61, 9.48, 40.14], [0.11, 12.09, 39.35], [2.61, 12.09, 39.35], [2.62, 14.7, 38.55], [0.11, 9.36, 37.62], [2.61, 11.42, 37.02], [0.12, 13.49, 36.42], [2.61, 8.14, 35.48], [0.11, 10.76, 34.69], [2.61, 10.76, 34.68], [2.62, 13.37, 33.89], [2.61, 16.26, 32.95], [2.61, 10.09, 32.35], [0.13, 12.16, 31.83], [0.13, 15.04, 30.74], [0.14, 9.41, 30.01], [2.64, 9.48, 29.97], [2.62, 12.08, 29.37], [2.7, 14.99, 28.67], [2.77, 9.09, 27.4], [0.28, 10.99, 27.39], [4.88, 13.85, 26.45]], "relaxed_positions_A": [[3.21, 4.76, 7.37], [1.49, 2.9, 8.62], [0.85, 0.16, 8.67], [0.01, 1.8, 9.31], [2.48, 4.57, 9.11], [4.04, 3.46, 9.69], [3.37, 0.79, 9.7], [1.83, 4.37, 10.98], [0.79, 1.62, 11.12], [4.13, 5.19, 12.36], [3.41, 2.42, 12.36], [2.5, 4.13, 12.91], [5.0, 1.39, 12.91], [1.61, 0.37, 13.46], [0.87, 3.08, 13.46], [4.26, 1.16, 14.74], [3.24, 3.89, 14.77], [1.63, 1.98, 16.05], [0.89, 4.69, 16.05], [5.0, 0.93, 16.6], [2.5, 3.67, 16.6], [4.11, 2.65, 17.14], [3.37, 5.36, 17.14], [1.76, 3.44, 18.42], [0.74, 0.69, 18.46], [4.13, 4.26, 19.73], [3.39, 1.48, 19.74], [2.5, 3.21, 20.22], [0.02, 0.45, 20.28], [1.55, 4.85, 20.89], [0.94, 2.14, 20.84], [4.44, 0.31, 22.18], [3.74, 3.26, 23.27], [1.81, 1.36, 23.77], [1.57, 4.3, 24.43], [0.35, 16.39, 23.93], [2.8, 2.66, 24.97], [4.39, 1.36, 25.05], [4.15, 4.39, 25.45], [0.89, 15.87, 25.74], [3.21, 10.24, 7.37], [1.49, 8.38, 8.62], [0.85, 5.64, 8.67], [0.01, 7.29, 9.31], [2.48, 10.06, 9.11], [4.04, 8.94, 9.69], [3.37, 6.27, 9.7], [1.83, 9.86, 10.98], [0.79, 7.1, 11.12], [4.13, 10.68, 12.36], [3.41, 7.91, 12.36], [2.5, 9.62, 12.91], [5.0, 6.87, 12.91], [1.61, 5.86, 13.46], [0.87, 8.57, 13.46], [4.26, 6.65, 14.74], [3.24, 9.38, 14.77], [1.63, 7.46, 16.05], [0.89, 10.17, 16.05], [5.0, 6.41, 16.6], [2.5, 9.15, 16.6], [4.11, 8.14, 17.14], [3.37, 10.85, 17.14], [1.76, 8.93, 18.42], [0.74, 6.17, 18.46], [4.13, 9.74, 19.73], [3.39, 6.97, 19.74], [2.52, 8.73, 20.25], [0.01, 5.96, 20.26], [1.6, 10.39, 20.81], [0.89, 7.62, 20.83], [4.13, 5.62, 22.02], [3.18, 8.4, 22.15], [1.18, 6.6, 23.31], [0.79, 9.35, 23.67], [4.84, 5.04, 23.74], [2.31, 8.11, 23.87], [3.65, 6.74, 24.46], [3.32, 9.51, 24.85], [1.6, 7.75, 25.71], [3.21, 15.73, 7.37], [1.49, 13.87, 8.62], [0.85, 11.13, 8.67], [0.01, 12.77, 9.31], [2.48, 15.54, 9.11], [4.04, 14.43, 9.69], [3.37, 11.76, 9.7], [1.83, 15.34, 10.98], [0.79, 12.59, 11.12], [4.13, 16.16, 12.36], [3.41, 13.39, 12.36], [2.5, 15.1, 12.91], [5.0, 12.36, 12.91], [1.61, 11.34, 13.46], [0.87, 14.05, 13.46], [4.26, 12.13, 14.74], [3.24, 14.86, 14.77], [1.63, 12.95, 16.05], [0.89, 15.66, 16.05], [5.0, 11.9, 16.6], [2.5, 14.64, 16.6], [4.11, 13.62, 17.14], [3.37, 16.33, 17.14], [1.76, 14.41, 18.42], [0.74, 11.66, 18.46], [4.13, 15.23, 19.73], [3.39, 12.45, 19.74], [2.5, 14.15, 20.24], [4.99, 11.43, 20.31], [1.64, 15.9, 20.81], [0.92, 13.11, 20.85], [4.23, 11.21, 22.07], [3.41, 13.87, 22.01], [1.75, 11.78, 23.58], [1.16, 14.63, 23.32], [0.33, 10.77, 25.04], [2.7, 13.47, 23.78], [4.36, 12.54, 24.41], [3.71, 15.1, 24.42], [2.2, 13.36, 25.69], [2.59, 6.36, 48.66], [0.09, 6.9, 48.51], [2.59, 0.79, 47.42], [2.59, 3.78, 46.78], [0.09, 5.62, 46.47], [2.59, 7.92, 45.77], [0.09, 2.6, 44.73], [2.59, 5.25, 44.01], [0.09, 5.25, 44.01], [0.09, 7.81, 43.24], [2.59, 2.47, 42.3], [0.09, 4.53, 41.7], [2.59, 6.59, 41.11], [0.09, 1.25, 40.17], [2.59, 3.86, 39.37], [0.09, 3.86, 39.37], [0.09, 6.47, 38.58], [2.59, 1.13, 37.64], [0.09, 3.2, 37.04], [2.59, 5.26, 36.44], [0.09, 16.37, 35.51], [2.59, 2.53, 34.71], [0.09, 2.53, 34.71], [0.09, 5.14, 33.91], [0.09, 8.03, 32.98], [0.09, 1.86, 32.38], [2.56, 3.94, 31.79], [2.56, 6.88, 30.76], [2.56, 1.15, 30.12], [0.06, 1.31, 29.99], [4.99, 3.86, 29.48], [4.91, 6.72, 28.5], [-0.01, 0.7, 27.53], [2.38, 2.73, 27.47], [2.44, 5.67, 26.66], [0.09, 14.59, 48.66], [2.59, 15.13, 48.51], [0.09, 9.01, 47.42], [0.09, 12.0, 46.78], [2.59, 13.85, 46.47], [0.09, 16.14, 45.77], [2.59, 10.83, 44.73], [0.09, 13.47, 44.01], [2.59, 13.47, 44.01], [2.59, 16.03, 43.24], [0.09, 10.69, 42.3], [2.59, 12.76, 41.7], [0.09, 14.82, 41.11], [2.59, 9.48, 40.17], [0.09, 12.09, 39.37], [2.59, 12.09, 39.37], [2.59, 14.7, 38.58], [0.09, 9.36, 37.64], [2.59, 11.42, 37.04], [0.09, 13.49, 36.44], [2.59, 8.14, 35.51], [0.09, 10.76, 34.71], [2.59, 10.75, 34.71], [2.59, 13.37, 33.91], [2.59, 16.26, 32.98], [2.59, 10.09, 32.38], [0.1, 12.14, 31.82], [0.1, 15.05, 30.78], [0.12, 9.39, 30.04], [2.62, 9.49, 29.97], [2.59, 12.09, 29.43], [2.66, 15.0, 28.64], [2.76, 9.09, 27.45], [0.26, 10.98, 27.4], [4.86, 13.85, 26.53]], "largest_force_eV_per_A": 0.05}, "notes_on_the_results": {"warnings": ["The slab of ZnSnF₆ carries a field, by which its levels are put 0.19 eV lower at the interface than in its middle. The values are less sure for that.", "ZnSnF₆'s bare levels, and so the dipole, are those of its partly filled plane, and may be far from a real surface's. So may the line-up, where the crystals hardly bond.", "Alone, the slab of Sr₄As₂O carries a field, by which its bare levels were moved 0.14 eV.", "In r²SCAN's narrower gaps the two crystals' bands overlap, so charge that passes between them may make the offsets too small.", "The joined cell has rearranged, moving an atom of F in ZnSnF₆ by 3.2 Å, and another search could end elsewhere.", "The crystals have begun to react or mix, and the values include that. These atoms have lost at least half of their shortest bonds to their own crystal, and are bonded to the other: 1 F of ZnSnF₆ (from Sn to Sr)."]}, "run_times": ["structure search with the learned potential PET-MAD and D3 (190 atoms): 665 s on 16 vCPUs (Intel Xeon).", "r²SCAN+rVV10 potentials and edges of a bulk crystal in our DFT code, 2 runs (7 to 8 atoms): 4 to 9 s each on 16 vCPUs (AMD EPYC, Intel Xeon).", "HSE06 band edges of a bulk crystal in our DFT code, 2 runs (7 to 8 atoms): 8 to 13 s each on 16 vCPUs (AMD EPYC).", "r²SCAN+rVV10 relaxation of a slab in our DFT code, 5 runs (70 to 190 atoms): 116 to 978 s each on 16 vCPUs (AMD EPYC, Intel Xeon).", "r²SCAN+rVV10 single point of a slab in our DFT code, 5 runs (70 to 190 atoms): 78 to 381 s each on 16 vCPUs (AMD EPYC, Intel Xeon)."]}